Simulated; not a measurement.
{"series": "Reactions with AlCl3 in the gas: exchange of ligands, by its Al–Cl, at a precursor's dmpd", "what_changes": "the precursor, which may be a fragment of one or the product of its earlier exchanges, and may never have been made", "about": "These values are gathered from the members' own records, and the series may have further members that aren't given here. A pair of members is compared in the methods that have both. The methods disagree on it if two put it in opposite orders, each by more than any stated margin, and it's otherwise too close to tell if one is within that margin. Signs are counted likewise. A percentage is null where the mean size is within the margin. Agreement between methods doesn't show that they're right.", "quantities": [{"quantity": "the reaction's enthalpy at 298 K, in kJ/mol", "methods_and_checks": ["Single points in def2-TZVPD in PySCF, on ωB97X-D3(BJ) structures (or in a few cases ωB97X-V's) that the learned potential OrbMol-v2 proposed, with harmonic thermal terms. Each is one reaction of free molecules in the gas, which was listed by rule, and the pair may react faster in another way. Against measurements on small molecules, ωB97M-V missed three of our five marks. Its reaction enthalpies are off by 7 kJ/mol on average (8%) in 27 cases with no transition metal, which passed, and by 20 (24%) in 14 with one, which missed. Its 16 rates of abstraction are off threefold on average, which passed. Its 12 other rates are off twentyfold, and their changes between like cases by 106%, which missed. The worst are its only two of transition metals: Ti(NMe2)4 with NH3 is ten million times too slow, for no known reason, and Fe(CO)4 with H2, which changes spin, 20,000 times too fast. Its 20 activation energies are off by 7 kJ/mol (42%), which missed. In that order CCSD(T), which lacks that Ti case, is off by 6%, 16%, elevenfold, eightfold and 21%. Four more cases have no calculated rate. Nearly all the rates are of silanes and germanes, and none is of Mo, W, Ru, Rh or Ir, nor of an exchange between centres, a silylation, an addition to an oxo or a transfer of O."], "members": [{"member": "Ru(EtCp)(dmpd) + AlCl3 → Ru(EtCp)Cl + Al(dmpd)Cl2 (dmpd is 2,4-dimethylpentadienyl, C7H11) (EtCp is ethylcyclopentadienyl, C7H9)", "note": "Its own record has doubts.", "ωB97M-V": 169.8, "PW6B95-D3(BJ)": 159.2, "PBE0-D3(BJ)": 161.4, "r²SCAN-D4": 161.4}, {"member": "Ru(dmpd)2 + AlCl3 → Ru(dmpd)Cl + Al(dmpd)Cl2 (dmpd is 2,4-dimethylpentadienyl, C7H11)", "note": "Its own record has doubts.", "ωB97M-V": 140.8, "PW6B95-D3(BJ)": 127.1, "PBE0-D3(BJ)": 124.4, "r²SCAN-D4": 123.7}], "agreement": {"margin": 4.0, "all methods": {"on_each_member's_sign": {"agree": 2, "disagree": 0}, "on_each_pair's_order": {"agree": 1, "disagree": 0}}, "PW6B95-D3(BJ) against ωB97M-V": {"on_each_member's_sign": {"agree": 2, "disagree": 0}, "on_each_pair's_order": {"agree": 1, "disagree": 0}, "mean_difference": -12.2, "mean_absolute_difference_as_percent_of_the_mean_size": 7.8, "mean_absolute_difference_in_changes_between_members_as_percent_of_their_mean_size": 10.7}, "PBE0-D3(BJ) against ωB97M-V": {"on_each_member's_sign": {"agree": 2, "disagree": 0}, "on_each_pair's_order": {"agree": 1, "disagree": 0}, "mean_difference": -12.4, "mean_absolute_difference_as_percent_of_the_mean_size": 8.0, "mean_absolute_difference_in_changes_between_members_as_percent_of_their_mean_size": 27.6}, "r²SCAN-D4 against ωB97M-V": {"on_each_member's_sign": {"agree": 2, "disagree": 0}, "on_each_pair's_order": {"agree": 1, "disagree": 0}, "mean_difference": -12.8, "mean_absolute_difference_as_percent_of_the_mean_size": 8.2, "mean_absolute_difference_in_changes_between_members_as_percent_of_their_mean_size": 30.0}}}, {"quantity": "the enthalpy of the fastest path's highest saddle over the free reactants at 298 K, in kJ/mol", "methods_and_checks": ["Single points in def2-TZVPD in PySCF, on ωB97X-D3(BJ) structures (or in a few cases ωB97X-V's) that the learned potential OrbMol-v2 proposed, with harmonic thermal terms. Each is one reaction of free molecules in the gas, which was listed by rule, and the pair may react faster in another way. Against measurements on small molecules, ωB97M-V missed three of our five marks. Its reaction enthalpies are off by 7 kJ/mol on average (8%) in 27 cases with no transition metal, which passed, and by 20 (24%) in 14 with one, which missed. Its 16 rates of abstraction are off threefold on average, which passed. Its 12 other rates are off twentyfold, and their changes between like cases by 106%, which missed. The worst are its only two of transition metals: Ti(NMe2)4 with NH3 is ten million times too slow, for no known reason, and Fe(CO)4 with H2, which changes spin, 20,000 times too fast. Its 20 activation energies are off by 7 kJ/mol (42%), which missed. In that order CCSD(T), which lacks that Ti case, is off by 6%, 16%, elevenfold, eightfold and 21%. Four more cases have no calculated rate. Nearly all the rates are of silanes and germanes, and none is of Mo, W, Ru, Rh or Ir, nor of an exchange between centres, a silylation, an addition to an oxo or a transfer of O."], "members": [{"member": "Ru(EtCp)(dmpd) + AlCl3 → Ru(EtCp)Cl + Al(dmpd)Cl2 (dmpd is 2,4-dimethylpentadienyl, C7H11) (EtCp is ethylcyclopentadienyl, C7H9)", "note": "Its own record has doubts.", "ωB97M-V": -36.7, "PW6B95-D3(BJ)": -44.0, "PBE0-D3(BJ)": -38.7, "r²SCAN-D4": -38.6}, {"member": "Ru(dmpd)2 + AlCl3 → Ru(dmpd)Cl + Al(dmpd)Cl2 (dmpd is 2,4-dimethylpentadienyl, C7H11)", "note": "Its own record has doubts.", "ωB97M-V": -26.6, "PW6B95-D3(BJ)": -33.6, "PBE0-D3(BJ)": -29.3, "r²SCAN-D4": -27.6}], "agreement": {"margin": 4.0, "all methods": {"on_each_member's_sign": {"agree": 2, "disagree": 0}, "on_each_pair's_order": {"agree": 1, "disagree": 0}}, "PW6B95-D3(BJ) against ωB97M-V": {"on_each_member's_sign": {"agree": 2, "disagree": 0}, "on_each_pair's_order": {"agree": 1, "disagree": 0}, "mean_difference": -7.15, "mean_absolute_difference_as_percent_of_the_mean_size": 22.6, "mean_absolute_difference_in_changes_between_members_as_percent_of_their_mean_size": 3.0}, "PBE0-D3(BJ) against ωB97M-V": {"on_each_member's_sign": {"agree": 2, "disagree": 0}, "on_each_pair's_order": {"agree": 1, "disagree": 0}, "mean_difference": -2.35, "mean_absolute_difference_as_percent_of_the_mean_size": 7.4, "mean_absolute_difference_in_changes_between_members_as_percent_of_their_mean_size": 6.9}, "r²SCAN-D4 against ωB97M-V": {"on_each_member's_sign": {"agree": 2, "disagree": 0}, "on_each_pair's_order": {"agree": 1, "disagree": 0}, "mean_difference": -1.45, "mean_absolute_difference_as_percent_of_the_mean_size": 4.6, "mean_absolute_difference_in_changes_between_members_as_percent_of_their_mean_size": 8.9}}}]}